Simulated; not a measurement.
{"material": "P-4m2 AlInAs₂(100) [zincblende (110)] on F-43m ZnSe(110)", "family": "junctions of semiconductors and insulators", "design": {"substrate": "ZnSe", "film": "AlInAs2", "fit": 1}, "method": "One abrupt interface between two stoichiometric slabs in vacuum, at 0 K, with the film strained to the substrate. Indices are on the axes of each space group's standard setting. Each crystal was relaxed beforehand in r²SCAN+rVV10 in VASP. The learned potential PET-MAD ranked its faces and endings, and with D3 chose the arrangement, and but for magnetic metals and some other magnets set the film's thinning and inner displacements and each slab's far face, which DFT holds as they are. r²SCAN+rVV10 in our DFT code (PAW, 480 eV, dipole correction) relaxed up to 6 Å on each side of the interface, and the same atoms of each slab alone, for up to three pairs of endings. The values are those of the pair with the highest work of separation less the cost of its two cuts, which is the potential's less what the bare slabs gain in DFT. Band edges are those of the unstrained bulk crystals in HSE06, plus any spin–orbit shift from r²SCAN in VASP, lined up by the atoms' potentials in each slab's middle, and followed to the interface along any field there.", "check_against_measurements": {"summary": "The valence offsets were compared with published measurements on 103 pairs, whatever face was measured, and the conduction offsets on 40, many of them derived from measured gaps. They were 0.91 and 0.93 eV off (root mean square). Half of the valence offsets were within 0.38 eV, but 19 missed by over 1 eV, and the worst by 3.9 eV. Sorted afterwards, those with a face that is said to be made neutral by a partly filled plane, or with a warning of a field, did no better than predicting no change, and those with a gap of over 6 eV were about 1.2 eV off. The work and the dipole are unchecked. About a fifth of the library was added after this comparison: most of its magnets, ordered alloys and semimetals, every crystal of over 24 atoms, and those with Pr, Nd or a noble gas.", "properties": {"valence offset": {"bar": "missed, with a mean error in a change of 0.92 eV, against a bar of 0.35 and 1.76 for predicting no change", "least_change_taken_as_resolved": "0.95 eV"}, "conduction offset": {"bar": "missed, with a mean error in a change of 0.70 eV, against a bar of 0.35 and 1.42 for predicting no change", "least_change_taken_as_resolved": "0.95 eV"}}}, "known_limit": "Our DFT code often warns that a k-mesh, which is shifted off Γ, lacks the crystal's symmetry. For 107 bulk crystals with that warning, the HSE06 gaps were within 0.1 eV of VASP's. Its effect on the slabs is untested.", "warnings": ["Under this face, AlInAs₂'s ordered cell has planes with unlike shares of In and Al, where a random alloy's are alike. So its bare levels and the values belong to this ordering and ending, and needn't be the alloy's.", "AlInAs₂ is a small ordered cell, which stands for a crystal whose mixed atoms are usually disordered. Its gap and band edges may differ from a random one's by a few tenths of an eV.", "Nothing tests how far the two crystals would react in time, or whether this interface could be grown. Other faces, endings or oxygen contents can give very different values."], "substrate": {"formula": "ZnSe", "space_group": "F-43m", "lattice_lengths_A": [5.645, 5.645, 5.645], "face": "(110)", "cells_in_the_ending": 1, "outer_planes_before_relaxing": "ZnSe, ZnSe at 2.0 Å", "on_the_relaxed_bare_face": "each element's outermost atom lies at a depth of 0.0 Å for Se and 0.6 Å for Zn", "hse06_gap_eV": 2.34, "r2scan_rvv10_gap_without_spin_orbit_coupling_eV": 1.87, "spin_orbit_coupling_included": true, "bare_ionisation_energy_eV": 6.18, "bare_electron_affinity_eV": 3.84}, "film": {"formula": "AlInAs2", "space_group": "P-4m2", "lattice_lengths_A": [4.14, 4.14, 5.898], "face": "(100)", "cells_in_the_ending": 1, "outer_planes_before_relaxing": "AlAs, InAs at 2.1 Å", "on_the_relaxed_bare_face": "each element's outermost atom lies at a depth of 0.0 Å for As, 0.8 Å for Al and 2.3 Å for In", "note": "The lattice lengths are the unstrained crystal's, and the bare levels the strained film's.", "hse06_gap_eV": 1.4, "r2scan_rvv10_gap_without_spin_orbit_coupling_eV": 1.22, "spin_orbit_coupling_included": true, "bare_ionisation_energy_eV": 5.32, "bare_electron_affinity_eV": 3.92}, "fit": "1 cell of AlInAs₂(100) on 1 of ZnSe(110), with [010] along [1-10], in 22.5 Å² and 44 atoms; the film is strained by −3.6% and −4.3% in the plane and +3.1% along its normal", "values": {"valence_offset_eV": 0.96, "conduction_offset_eV": 0.02, "work_of_separation_J_per_m2": 1.46, "shortest_distance_across_A": 2.39, "interface_dipole_eV": 0.1, "alignment": "between types I and II, as the two conduction edges are nearly level"}, "standard_errors": {}, "definitions": {"valence_offset_eV": "The film's valence edge less the substrate's.", "conduction_offset_eV": "The film's conduction edge less the substrate's.", "work_of_separation_J_per_m2": "The energy to part the interface into two relaxed slabs, with the film still strained.", "shortest_distance_across_A": "The shortest distance between an atom of the substrate and one of the film.", "interface_dipole_eV": "How far joining raises the film's levels against the substrate's, from where a common vacuum level puts them."}, "search": ["the learned potential PET-MAD, with D3's dispersion, relaxed 32 placings of 2 pairs of endings, and has a work of separation of 1.49 J/m² for this one", "ZnSe ends, before relaxing and in one cell of its face, in ZnSe, ZnSe at 2.0 Å", "AlInAs₂ ends, before relaxing and in one cell of its face, in AlAs, InAs at 2.1 Å", "AlInAs₂'s indices are on its ordered cell's axes, and its (100) is the (110) face of its parent zincblende"], "other_endings": ["in the same DFT with AlInAs₂ ending in InAs, AlAs at 2.1 Å, which ranks 0.19 J/m² behind: valence offset +0.86 eV, conduction offset −0.09 eV, dipole −0.15 eV and work of separation 1.26 J/m², with a bare ionisation energy of 5.17 eV for AlInAs₂ and As–Zn nearest across (its joined cell's furthest atom, of Se, moved 0.11 Å)"], "bonding": "shortest distance across 2.39 Å (As–Zn, the film's atom first); contacts within 1.17 times their covalent radii and 0.7 Å of both atoms' shortest: As–Zn 4.4 per nm² at 2.39 Å, Al–Se 4.4 per nm² at 2.46 Å", "structure": {"cell_A": [[3.991, 0.0, 0.0], [0.0, 5.645, 0.0], [0.0, 0.0, 57.6]], "symbols": "Zn Se Zn Se Zn Se Zn Se Zn Se Zn Se Zn Se Zn Se Zn Se Zn Se In As Al As In As Al As In As Al As In As Al As In As Al As In As Al As", "substrate_atoms": 20, "positions_from_the_learned_potential_A": [[1.99, 3.24, 7.56], [3.99, 4.36, 6.93], [0.0, 5.63, 9.0], [2.0, 1.41, 9.1], [2.0, 2.83, 11.1], [0.0, 4.25, 11.06], [0.0, 0.0, 13.07], [2.0, 1.41, 13.07], [2.0, 2.82, 15.06], [0.0, 4.23, 15.06], [0.0, 0.0, 17.06], [2.0, 1.41, 17.06], [2.0, 2.82, 19.06], [0.0, 4.23, 19.06], [3.99, 0.01, 21.03], [1.99, 1.41, 21.06], [1.99, 2.84, 23.04], [3.99, 4.24, 23.02], [3.99, 5.58, 25.06], [1.99, 1.39, 25.05], [3.97, 0.32, 50.0], [1.98, 1.75, 50.67], [1.98, 2.71, 48.4], [3.98, 4.06, 48.3], [3.98, 5.55, 46.16], [1.98, 1.52, 46.21], [1.98, 2.71, 44.06], [3.98, 4.06, 44.06], [3.98, 5.53, 41.93], [1.98, 1.5, 41.93], [1.98, 2.71, 39.8], [3.98, 4.06, 39.8], [3.98, 5.53, 37.66], [1.98, 1.5, 37.66], [1.98, 2.71, 35.53], [3.98, 4.06, 35.53], [3.98, 5.53, 33.39], [1.98, 1.5, 33.39], [1.98, 2.72, 31.27], [3.98, 4.07, 31.26], [3.98, 5.52, 29.11], [1.98, 1.49, 29.16], [1.99, 2.76, 27.08], [3.98, 4.11, 26.94]], "relaxed_positions_A": [[1.99, 3.24, 7.56], [3.99, 4.36, 6.93], [0.0, 5.63, 9.0], [2.0, 1.41, 9.1], [2.0, 2.83, 11.1], [0.0, 4.25, 11.06], [0.0, 0.0, 13.07], [2.0, 1.41, 13.07], [2.0, 2.82, 15.06], [0.0, 4.23, 15.06], [0.0, 0.0, 17.06], [2.0, 1.41, 17.06], [2.0, 2.82, 19.06], [0.0, 4.23, 19.06], [3.99, 0.01, 21.04], [1.99, 1.42, 21.06], [1.99, 2.84, 23.05], [3.99, 4.24, 23.02], [3.99, 5.58, 25.07], [1.99, 1.39, 25.04], [3.98, 0.32, 50.03], [1.98, 1.75, 50.7], [1.99, 2.7, 48.43], [3.98, 4.06, 48.33], [3.98, 5.54, 46.19], [1.99, 1.52, 46.24], [1.99, 2.71, 44.09], [3.98, 4.06, 44.09], [3.98, 5.53, 41.96], [1.98, 1.5, 41.96], [1.99, 2.71, 39.82], [3.98, 4.06, 39.82], [3.98, 5.53, 37.69], [1.98, 1.5, 37.69], [1.99, 2.71, 35.56], [3.98, 4.06, 35.56], [3.98, 5.53, 33.42], [1.98, 1.5, 33.42], [1.98, 2.71, 31.29], [3.98, 4.07, 31.28], [3.98, 5.51, 29.12], [1.99, 1.48, 29.17], [1.99, 2.76, 27.09], [3.98, 4.1, 26.94]], "largest_force_eV_per_A": 0.015}, "run_times": ["structure search with the learned potential PET-MAD and D3 (44 atoms): 137 s on 16 vCPUs (AMD EPYC).", "r²SCAN+rVV10 potentials and edges of a bulk crystal in our DFT code, 2 runs (2 to 4 atoms): 4 to 5 s each on 16 vCPUs (AMD EPYC, Intel Xeon).", "HSE06 band edges of a bulk crystal in our DFT code, 2 runs (2 to 4 atoms): 6 to 7 s each on 16 vCPUs (AMD EPYC).", "r²SCAN+rVV10 relaxation of a slab in our DFT code, 5 runs (20 to 44 atoms): 20 to 60 s each on 16 vCPUs (AMD EPYC, Intel Xeon).", "r²SCAN+rVV10 single point of a slab in our DFT code, 5 runs (20 to 44 atoms): 20 to 77 s each on 16 vCPUs (AMD EPYC, Intel Xeon)."]}